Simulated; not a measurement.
{"material": "amorphous Si₇₄Al₁₇Ti₉ oxide", "family": "silicate, aluminate and oxynitride glasses", "design": {"Al": 17, "Mg": 0, "Sr": 0, "La": 0, "Y": 0, "Sc": 0, "Ta": 0, "Ti": 9, "nitrogen": 0}, "nominal_atomic_percent": {"Si": 25.39, "Al": 5.83, "Ti": 3.09, "O": 65.69}, "method": "One small cell of this glass, which a learned potential quenched from the melt. r²SCAN in the DFT code relaxed the atoms without spin, in a cell whose volume the potential had set, and HSE06 was run on the result. A gap lies between a cell's highest filled and lowest empty levels at Γ, so tail and defect states count. The formation energy is from the elements' crystals and O₂ and N₂ molecules, with no correction. The quench is many orders of magnitude faster than any real melt's, and the glass has no hydrogen or pores, so a deposited film may be denser or lighter. This composition may crystallise or unmix when it is really melted.", "check_against_measurements": "None of these values has been checked against measurements.", "atoms_in_the_cell": {"Al": 4, "O": 52, "Si": 20, "Ti": 3}, "shows_crystalline_order": false, "formation_energy_ev_per_atom": -2.957, "r2scan_gap_ev": 3.674, "hse06_gap_ev": 4.979, "relaxation": {"converged": true, "steps": 6, "energy_change_ev": -0.092, "largest_force_left_ev_per_angstrom": 0.042}, "structure_from_the_learned_potential": {"cubic_cell_side_angstrom": 10.561, "positions_angstrom": {"Al": [[4.86, 1.619, 2.92], [4.672, 1.063, 8.336], [5.788, 9.69, 6.095], [5.907, 3.313, 8.471]], "O": [[7.62, 6.026, 6.053], [2.489, 1.816, 6.166], [9.999, 8.642, 1.611], [7.106, 4.278, 7.846], [2.681, 10.107, 0.797], [4.525, 8.125, 1.574], [6.88, 3.776, 1.199], [4.468, 2.823, 1.765], [4.568, 0.362, 6.674], [6.667, 1.522, 2.726], [4.655, 2.098, 4.583], [2.766, 6.239, 3.753], [4.904, 8.249, 6.288], [10.481, 10.084, 5.611], [2.884, 8.127, 8.269], [8.051, 8.76, 10.416], [3.374, 1.035, 9.405], [4.342, 10.551, 2.707], [9.268, 6.492, 0.338], [0.147, 2.567, 5.375], [9.807, 2.299, 9.744], [6.843, 9.83, 7.437], [0.911, 6.664, 2.006], [6.432, 1.504, 8.652], [6.239, 6.72, 3.194], [6.609, 10.172, 4.667], [5.08, 3.753, 9.888], [1.102, 3.512, 7.641], [7.686, 9.652, 2.351], [1.422, 5.973, 8.385], [0.838, 7.821, 10.061], [8.79, 1.057, 3.803], [1.458, 2.065, 0.595], [4.637, 2.679, 7.349], [2.278, 4.222, 5.309], [6.602, 6.801, 0.543], [0.482, 4.4, 10.114], [0.835, 0.163, 9.569], [8.907, 0.147, 8.656], [2.4, 9.004, 5.883], [4.869, 5.041, 4.967], [0.414, 8.143, 7.324], [9.579, 5.096, 7.807], [9.707, 3.202, 1.666], [8.212, 1.427, 6.573], [9.253, 0.371, 0.682], [7.595, 4.183, 3.79], [0.613, 7.683, 4.561], [4.724, 5.4, 1.442], [3.097, 6.441, 6.331], [2.376, 8.706, 2.915], [7.749, 6.718, 8.696]], "Si": [[8.72, 9.49, 1.14], [9.883, 0.702, 9.774], [1.364, 7.564, 8.544], [1.486, 3.093, 6.135], [7.9, 7.143, 10.243], [0.128, 3.034, 0.354], [8.026, 5.549, 7.582], [5.24, 3.932, 0.91], [5.491, 6.806, 1.724], [2.141, 0.739, 10.404], [7.4, 0.229, 3.446], [3.394, 7.987, 6.704], [3.293, 5.466, 5.074], [3.528, 9.383, 1.996], [4.08, 1.827, 6.013], [1.646, 7.331, 3.318], [0.024, 7.339, 0.827], [7.612, 0.588, 7.84], [0.439, 4.72, 8.503], [0.795, 8.722, 5.83]], "Ti": [[7.986, 3.077, 2.414], [6.599, 5.543, 4.573], [9.625, 1.121, 5.44]]}}, "structure_relaxed_by_dft": {"cubic_cell_side_angstrom": 10.561, "positions_angstrom": {"Al": [[4.847, 1.603, 2.928], [4.671, 1.07, 8.352], [5.799, 9.688, 6.111], [5.91, 3.336, 8.457]], "O": [[7.615, 6.061, 6.036], [2.472, 1.787, 6.201], [10.008, 8.695, 1.558], [7.114, 4.279, 7.81], [2.704, 10.119, 0.827], [4.552, 8.109, 1.576], [6.863, 3.724, 1.236], [4.436, 2.764, 1.732], [4.582, 0.375, 6.685], [6.663, 1.536, 2.748], [4.62, 2.107, 4.587], [2.724, 6.208, 3.735], [4.916, 8.243, 6.275], [10.496, 10.096, 5.623], [2.904, 8.124, 8.246], [7.994, 8.769, 10.433], [3.37, 1.025, 9.415], [4.367, 10.513, 2.755], [9.283, 6.54, 0.281], [0.14, 2.557, 5.4], [9.821, 2.302, 9.72], [6.833, 9.814, 7.474], [0.884, 6.688, 1.992], [6.438, 1.512, 8.645], [6.266, 6.721, 3.195], [6.631, 10.21, 4.702], [5.102, 3.755, 9.894], [1.091, 3.522, 7.645], [7.681, 9.652, 2.378], [1.423, 5.977, 8.366], [0.88, 7.842, 10.052], [8.801, 1.067, 3.795], [1.457, 2.077, 0.589], [4.621, 2.693, 7.354], [2.312, 4.185, 5.32], [6.623, 6.738, 0.552], [0.474, 4.411, 10.108], [0.825, 0.141, 9.623], [8.929, 0.115, 8.654], [2.417, 9.001, 5.86], [4.867, 5.06, 4.933], [0.436, 8.145, 7.315], [9.569, 5.122, 7.815], [9.702, 3.224, 1.646], [8.24, 1.397, 6.583], [9.18, 0.404, 0.668], [7.579, 4.17, 3.8], [0.609, 7.7, 4.556], [4.736, 5.369, 1.487], [3.092, 6.442, 6.303], [2.396, 8.684, 2.922], [7.71, 6.728, 8.682]], "Si": [[8.688, 9.506, 1.135], [9.875, 0.701, 9.785], [1.389, 7.569, 8.535], [1.487, 3.075, 6.15], [7.89, 7.154, 10.226], [0.121, 3.041, 0.344], [8.019, 5.571, 7.562], [5.214, 3.908, 0.927], [5.505, 6.788, 1.724], [2.141, 0.731, 10.426], [7.4, 0.247, 3.462], [3.407, 7.982, 6.681], [3.28, 5.457, 5.052], [3.55, 9.362, 2.008], [4.072, 1.83, 6.025], [1.625, 7.325, 3.309], [0.029, 7.378, 0.801], [7.623, 0.569, 7.848], [0.43, 4.735, 8.5], [0.812, 8.732, 5.826]], "Ti": [[7.989, 3.076, 2.422], [6.593, 5.549, 4.558], [9.628, 1.113, 5.43]]}}, "run_times": ["a learned potential's quench at 7 K/ps in LAMMPS, 4 melts to a run, 4 runs (399 to 402 atoms): 2,971 to 3,093 s each on 4 vCPUs (AMD EPYC).", "a learned potential's quench of 6 small cells in LAMMPS (79 atoms): 183 s on 4 vCPUs (AMD EPYC).", "r²SCAN relaxation, 6 runs (79 to 81 atoms): 36 to 83 s each on 16 vCPUs (Intel Xeon).", "r²SCAN single point, 6 runs (79 to 81 atoms): 12 to 23 s each on 16 vCPUs (Intel Xeon).", "HSE06 single point, 6 runs (79 to 81 atoms): 16 to 39 s each on 16 vCPUs (Intel Xeon)."]}